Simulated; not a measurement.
{"formula": "SrPd8P2", "space_group": "C2/m", "property": "plasma frequency and Fermi velocity", "method": {"name": "r²SCAN", "program": "The DFT code and BoltzTraP2 26.3.1", "known_error": "In our tests on 28 metals, its plasma frequencies missed the measured ones by 13% in the median and were mostly too high, most of all in the magnets Fe and FeSn, at 1.7 and 2.6 times the measured."}, "notes": ["BoltzTraP2 interpolated the bands from 2431 irreducible k-points. The sums over the Fermi surface are at 300 K, without spin–orbit coupling. The plasma frequency is Drude's, unscreened. All electrons are taken to have one mean free path λ, which isn't calculated. Correlations that make electrons heavier are left out."], "structure": {"cell": {"a": 11.812, "b": 4.079, "c": 9.373, "beta": 127.58}, "sites": [["Sr", "2a", 0, 0, 0], ["Pd", "4i", 0.0309, 0, 0.3771], ["Pd", "4i", 0.2532, 0, 0.9032], ["Pd", "4i", 0.3232, 0, 0.6514], ["Pd", "4i", 0.3391, 0, 0.3592], ["P", "4i", 0.4336, 0, 0.21]], "relaxed_in": "r²SCAN", "starting_structure": "a guess, made by putting other elements into another crystal's structure, and relaxing or resizing it with learned potentials"}, "values": {"plasma_frequency_eV": 3.78, "rms_fermi_velocity_1e5_m_per_s": 5.01, "resistivity_times_mean_free_path_1e-16_ohm_m2": 18.2, "lowest_plasma_frequency_eV": 2.89, "highest_plasma_frequency_eV": 4.43, "resistivity_times_mean_free_path_along_best_axis_1e-16_ohm_m2": 14.3, "resistivity_times_mean_free_path_along_worst_axis_1e-16_ohm_m2": 28.4}, "ground_state": {"method": "r²SCAN", "program": "dft", "energy_above_hull_meV_per_atom": 2, "magnetic_order": "none"}, "notes_on_the_results": {"notes": ["The plasma frequency is 4.43 eV at 3° from the normal to the bc plane, 3.87 along b and 2.89 at 3° from c, with a root mean square of 3.78. On their own k-mesh, these sums have 0.36 states per eV and atom at the Fermi level.", "The resistivity times λ is 14.3 × 10⁻¹⁶ Ω m² at 5° from the normal to the bc plane, 16.9 along b and 28.4 at 5° from c, with a harmonic mean of 18.2."]}, "run_times": {"this_property": ["r²SCAN single point with band energies, 9 runs (11 atoms, 288 k-points): from 13 s (bands at 128 k-points) to 25 s (bands at 810 k-points) on 16 vCPUs (AMD EPYC), summing to 3.2 min.", "BoltzTraP2, band interpolation and Boltzmann transport, 4 runs (11 atoms): from 4 s (6 bands, 128 irreducible k-points) to 27 s (7 bands, 2,431 irreducible k-points) on 4 vCPUs (AMD EPYC), summing to 42 s.", "Together these used 54 vCPU-minutes."]}}